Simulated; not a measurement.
{"material": "amorphous As₄₉Ge₅Se₃₆.₈S₉.₂", "family": "chalcogenide glasses", "design": {"Ge": 5, "As": 49, "Sb": 0, "Si": 0, "Ga": 0, "chalcogens": {"Se": 80, "S": 20}}, "nominal_atomic_percent": {"As": 49, "Ge": 5, "Se": 36.8, "S": 9.2}, "method": "One small cell of this glass, which a learned potential quenched from the melt. r²SCAN-D3 in the DFT code relaxed the atoms without spin, in a cell whose volume the potential had set, and HSE06 was run on the result. A gap lies between a cell's highest filled and lowest empty levels at Γ. The gap without tail states leaves about four orbitals per hundred atoms out of each band. The formation energy is from the elements' crystals, with no correction. The quench is many orders of magnitude faster than any real melt's, and the glass has no hydrogen or pores, so a deposited film may be denser or lighter. This composition may crystallise or unmix when it is really melted. In tests r²SCAN-D3 lowered the potential's resting cells by 20 to 75 meV/atom, so the potential's structures are approximate.", "check_against_measurements": "None of these values has been checked against measurements.", "atoms_in_the_cell": {"As": 40, "Ge": 4, "S": 7, "Se": 30}, "shows_crystalline_order": false, "formation_energy_ev_per_atom": -0.01, "r2scan_gap_ev": 0.359, "r2scan_gap_without_tail_states_ev": 1.538, "hse06_gap_ev": 0.46, "hse06_gap_without_tail_states_ev": 2.005, "relaxation": {"converged": true, "steps": 12, "energy_change_ev": -1.497, "largest_force_left_ev_per_angstrom": 0.045}, "structure_from_the_learned_potential": {"cubic_cell_side_angstrom": 13.363, "positions_angstrom": {"As": [[11.366, 4.56, 0.634], [13.138, 2.371, 2.589], [11.42, 9.806, 3.495], [6.809, 5.579, 9.123], [1.731, 10.387, 6.91], [10.562, 5.464, 11.811], [3.85, 11.649, 4.441], [11.42, 7.857, 5.108], [2.793, 0.555, 4.371], [6.606, 2.095, 12.939], [8.66, 10.322, 0.018], [12.593, 2.235, 11.821], [9.536, 3.287, 4.016], [11.431, 8.615, 1.308], [9.24, 1.721, 5.951], [3.633, 8.638, 1.868], [12.513, 7.615, 8.479], [10.245, 6.175, 2.144], [12.722, 11.052, 7.132], [3.881, 8.617, 12.663], [1.003, 10.297, 0.703], [11.96, 4.086, 10.252], [6.017, 12.118, 11.717], [8.832, 1.657, 2.288], [0.322, 12.872, 10.267], [4.13, 0.764, 2.28], [10.683, 13.207, 5.084], [6.137, 6.772, 3.078], [4.323, 2.002, 5.765], [0.161, 13.318, 7.832], [1.671, 9.517, 11.84], [6.972, 8.942, 12.189], [9.285, 5.621, 8.838], [0.425, 8.109, 1.851], [2.203, 1.02, 0.7], [9.865, 3.184, 9.225], [2.004, 4.262, 5.392], [8.187, 13.055, 10.953], [9.461, 10.878, 11.066], [6.966, 11.432, 7.667]], "Ge": [[0.323, 7.483, 11.738], [5.946, 5.384, 12.58], [9.016, 11.401, 5.298], [7.188, 5.101, 5.877]], "S": [[3.941, 3.696, 4.297], [8.057, 9.295, 10.23], [11.415, 7.574, 11.585], [10.898, 2.504, 7.317], [4.061, 11.875, 2.177], [6.938, 12.241, 5.526], [7.359, 3.92, 3.992]], "Se": [[4.837, 0.863, 11.88], [7.186, 12.156, 0.484], [7.832, 0.133, 8.637], [12.574, 9.968, 9.257], [11.482, 0.344, 10.799], [6.767, 3.862, 10.945], [7.779, 6.841, 13.091], [5.928, 9.094, 2.502], [0.828, 6.277, 0.332], [0.304, 2.567, 4.93], [3.932, 6.402, 11.756], [1.661, 3.267, 1.387], [9.383, 5.799, 6.471], [9.008, 9.851, 3.497], [5.858, 6.997, 5.462], [9.709, 2.81, 0.305], [10.465, 13.322, 2.692], [12.051, 6.015, 3.703], [1.316, 1.687, 10.723], [2.442, 12.643, 7.557], [1.719, 10.534, 4.502], [2.675, 2.928, 7.27], [9.064, 10.22, 7.335], [1.075, 6.698, 9.628], [0.524, 0.106, 2.173], [3.819, 6.325, 2.453], [12.101, 10.737, 0.135], [5.452, 3.749, 0.885], [0.176, 7.711, 6.284], [6.396, 3.763, 7.632]]}}, "structure_relaxed_by_dft": {"cubic_cell_side_angstrom": 13.363, "positions_angstrom": {"As": [[11.381, 4.494, 0.813], [13.075, 2.221, 1.911], [11.681, 9.87, 3.654], [6.955, 5.83, 9.111], [1.779, 10.103, 7.002], [10.637, 5.435, 11.872], [3.825, 11.735, 4.811], [11.414, 7.945, 5.229], [2.617, 0.519, 4.562], [6.696, 2.194, 12.949], [8.844, 10.5, 13.262], [12.499, 2.018, 11.892], [9.327, 3.456, 3.993], [11.588, 8.611, 1.51], [9.355, 1.795, 6.07], [3.751, 8.698, 1.577], [12.546, 7.37, 8.568], [10.025, 5.724, 2.488], [12.781, 10.768, 7.113], [4.052, 8.937, 12.416], [1.106, 10.25, 0.73], [11.923, 3.919, 10.35], [5.936, 12.159, 11.936], [8.799, 1.766, 2.248], [0.184, 12.688, 10.217], [4.141, 0.841, 2.668], [10.86, 0.057, 5.105], [6.301, 6.925, 2.996], [3.88, 2.159, 5.917], [0.168, 13.09, 7.783], [1.67, 9.576, 11.825], [7.098, 8.901, 12.466], [9.365, 5.573, 8.768], [0.611, 8.085, 1.926], [2.473, 0.68, 0.802], [9.804, 3.116, 9.284], [1.65, 4.375, 4.942], [7.936, 13.01, 10.802], [9.245, 10.884, 10.773], [6.894, 11.364, 7.472]], "Ge": [[0.537, 7.422, 11.746], [6.039, 5.492, 12.596], [9.144, 11.64, 5.297], [7.025, 5.17, 5.893]], "S": [[3.665, 3.633, 4.181], [7.831, 9.14, 10.311], [11.625, 7.465, 11.683], [10.978, 2.551, 7.395], [4.35, 11.914, 2.616], [6.997, 12.287, 5.38], [7.088, 3.819, 4.092]], "Se": [[4.863, 0.933, 12.037], [7.307, 12.19, 0.576], [7.255, 0.118, 8.566], [12.373, 9.72, 9.246], [11.339, 0.16, 10.85], [6.903, 4.002, 10.942], [7.902, 6.833, 0.019], [5.932, 9.258, 2.474], [1.089, 6.289, 0.413], [13.31, 2.719, 4.299], [4.308, 6.745, 11.461], [1.757, 2.999, 0.817], [9.334, 5.567, 6.382], [9.275, 10.049, 3.541], [5.872, 7.155, 5.369], [9.612, 2.897, 0.294], [10.655, 0.277, 2.711], [11.994, 6.08, 3.774], [1.215, 1.439, 10.79], [2.482, 12.358, 7.85], [1.792, 10.43, 4.602], [2.022, 3.289, 7.055], [9.187, 10.528, 7.407], [1.228, 6.561, 9.611], [0.459, 13.292, 1.889], [4.117, 6.376, 2.043], [12.118, 10.604, 0.255], [5.435, 3.786, 0.789], [0.207, 7.597, 6.345], [6.113, 4.064, 7.728]]}}, "run_times": ["a learned potential's quench at 0.5 K/ps in LAMMPS, 4 melts to a run, 4 runs (399 to 400 atoms): 4,590 to 7,887 s each on 4 vCPUs (AMD EPYC, Intel Xeon).", "a learned potential's quench of 6 small cells in LAMMPS (78 atoms): 218 s on 4 vCPUs (AMD EPYC).", "r²SCAN-D3 relaxation, 6 runs (78 to 82 atoms): 120 to 312 s each on 16 vCPUs (AMD EPYC, Intel Xeon).", "r²SCAN-D3 single point, 6 runs (78 to 82 atoms): 9 to 14 s each on 16 vCPUs (AMD EPYC, Intel Xeon).", "HSE06 single point, 6 runs (78 to 82 atoms): 27 to 51 s each on 16 vCPUs (AMD EPYC, Intel Xeon)."]}